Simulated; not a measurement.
{"series": "Al clusters on Al(111)", "what_changes": "the number of atoms", "about": "These values are gathered from the members' own records, and the series may have further members that aren't given here. A pair of members is compared in the methods that have both. The methods disagree on it if two put it in opposite orders, each by more than any stated margin, and it's otherwise too close to tell if one is within that margin. Signs are counted likewise. A percentage is null where the mean size is within the margin. Agreement between methods doesn't show that they're right.", "quantities": [{"quantity": "binding of the last atom, against a lone adatom, in eV", "methods_and_checks": ["Slab DFT in our DFT code, on the lowest flat and heaped clusters that a search with learned potentials and DFT found. Each semilocal method relaxed those, and any hybrid's or VASP's values are single points. A positive binding is a gain. One that breaks or much stretches a bond of the slab counts as reacted, and is used only where no other was found, or where most clusters react. A cluster is heaped if an atom sits on top of others, or stands over 1.2 Å above one and clearly further from the slab, so an upright one counts. Any other is called flat, and can be tilted, puckered or even three-dimensional. Either may be a saddle. This method missed our own marks against measurements. In r²SCAN+rVV10, dimers' binding on metals had a median error of 47% (0.09 eV; always guessing the measured median gives 34%), too strong in 6 of 14, with the right sign in 10 of 11 changes over 0.1 eV. Lone atoms' binding, nearly all on metals, had a median error of 26% (0.53 eV; always guessing the measured median gives 15%), too strong in 21 of 26, with the right sign in 48 of 62 changes over 0.1 eV. Whether the flat cluster of six is the lower gave the observed wetting in 50 of 59 pairs, and wrongly said 'wets' in 9 and 'does not wet' in 0, while guessing that metals alone are wetted gets 50. No nitride, silica or passivated face was among these. The search can miss a form's lowest cluster, and the slab, its mesh or a sheet's cell can be too small. A search of twice the effort from another seed, on 25 random pairs whose surface mostly stays intact, ended over 0.1 eV lower for 8 of 129 structures and as much higher for 1 (by at most 1.2 eV, or 11% of that one's binding against free atoms). It found 6 forms that the first hadn't, and missed 3. With a denser mesh (and a metal one layer thicker) or a wider sheet, the binding per atom of 12 clusters of four against free atoms moved by at most 0.09 eV (2%). Heaped less flat moved by at most 0.11 eV (10% of its mean size), but for one case whose new search missed the lowest heap, by 2.0 eV."], "members": [{"member": "2 atoms", "r²SCAN+rVV10": 0.41, "RPBE": 0.35, "PBEsol": 0.41}, {"member": "3 atoms", "r²SCAN+rVV10": 0.68, "RPBE": 0.59, "PBEsol": 0.64}, {"member": "4 atoms", "r²SCAN+rVV10": 0.62, "RPBE": 0.54, "PBEsol": 0.62}, {"member": "5 atoms", "r²SCAN+rVV10": 0.72, "RPBE": 0.58, "PBEsol": 0.66}, {"member": "6 atoms", "note": "Its own record lists doubts.", "r²SCAN+rVV10": 0.72, "RPBE": 0.59, "PBEsol": 0.66}], "agreement": {"margin": 0.05, "all methods": {"on_each_member's_sign": {"agree": 5, "disagree": 0}, "on_each_pair's_order": {"agree": 4, "disagree": 0, "too_close_to_tell": 6}}, "RPBE against r²SCAN+rVV10": {"on_each_member's_sign": {"agree": 5, "disagree": 0}, "on_each_pair's_order": {"agree": 4, "disagree": 0, "too_close_to_tell": 6}, "mean_difference": -0.1, "mean_absolute_difference_as_percent_of_the_mean_size": 15.9, "mean_absolute_difference_in_changes_between_members_as_percent_of_their_mean_size": 29.2}, "PBEsol against r²SCAN+rVV10": {"on_each_member's_sign": {"agree": 5, "disagree": 0}, "on_each_pair's_order": {"agree": 4, "disagree": 0, "too_close_to_tell": 6}, "mean_difference": -0.032, "mean_absolute_difference_as_percent_of_the_mean_size": 5.1, "mean_absolute_difference_in_changes_between_members_as_percent_of_their_mean_size": 25.0}}}, {"quantity": "energy per atom over the bulk metal, in eV", "methods_and_checks": ["Slab DFT in our DFT code, on the lowest flat and heaped clusters that a search with learned potentials and DFT found. Each semilocal method relaxed those, and any hybrid's or VASP's values are single points. A positive binding is a gain. One that breaks or much stretches a bond of the slab counts as reacted, and is used only where no other was found, or where most clusters react. A cluster is heaped if an atom sits on top of others, or stands over 1.2 Å above one and clearly further from the slab, so an upright one counts. Any other is called flat, and can be tilted, puckered or even three-dimensional. Either may be a saddle. This method missed our own marks against measurements. In r²SCAN+rVV10, dimers' binding on metals had a median error of 47% (0.09 eV; always guessing the measured median gives 34%), too strong in 6 of 14, with the right sign in 10 of 11 changes over 0.1 eV. Lone atoms' binding, nearly all on metals, had a median error of 26% (0.53 eV; always guessing the measured median gives 15%), too strong in 21 of 26, with the right sign in 48 of 62 changes over 0.1 eV. Whether the flat cluster of six is the lower gave the observed wetting in 50 of 59 pairs, and wrongly said 'wets' in 9 and 'does not wet' in 0, while guessing that metals alone are wetted gets 50. No nitride, silica or passivated face was among these. The search can miss a form's lowest cluster, and the slab, its mesh or a sheet's cell can be too small. A search of twice the effort from another seed, on 25 random pairs whose surface mostly stays intact, ended over 0.1 eV lower for 8 of 129 structures and as much higher for 1 (by at most 1.2 eV, or 11% of that one's binding against free atoms). It found 6 forms that the first hadn't, and missed 3. With a denser mesh (and a metal one layer thicker) or a wider sheet, the binding per atom of 12 clusters of four against free atoms moved by at most 0.09 eV (2%). Heaped less flat moved by at most 0.11 eV (10% of its mean size), but for one case whose new search missed the lowest heap, by 2.0 eV."], "members": [{"member": "2 atoms", "r²SCAN+rVV10": 0.67, "RPBE": 0.53, "PBEsol": 0.63}, {"member": "3 atoms", "r²SCAN+rVV10": 0.51, "RPBE": 0.4, "PBEsol": 0.49}, {"member": "4 atoms", "r²SCAN+rVV10": 0.44, "RPBE": 0.34, "PBEsol": 0.42}, {"member": "5 atoms", "r²SCAN+rVV10": 0.39, "RPBE": 0.3, "PBEsol": 0.37}, {"member": "6 atoms", "note": "Its own record lists doubts.", "r²SCAN+rVV10": 0.35, "RPBE": 0.27, "PBEsol": 0.34}], "agreement": {"margin": 0.04, "all methods": {"on_each_member's_sign": {"agree": 5, "disagree": 0}, "on_each_pair's_order": {"agree": 8, "disagree": 0, "too_close_to_tell": 2}}, "RPBE against r²SCAN+rVV10": {"on_each_member's_sign": {"agree": 5, "disagree": 0}, "on_each_pair's_order": {"agree": 8, "disagree": 0, "too_close_to_tell": 2}, "mean_difference": -0.104, "mean_absolute_difference_as_percent_of_the_mean_size": 22.0, "mean_absolute_difference_in_changes_between_members_as_percent_of_their_mean_size": 18.4}, "PBEsol against r²SCAN+rVV10": {"on_each_member's_sign": {"agree": 5, "disagree": 0}, "on_each_pair's_order": {"agree": 9, "disagree": 0, "too_close_to_tell": 1}, "mean_difference": -0.022, "mean_absolute_difference_as_percent_of_the_mean_size": 4.7, "mean_absolute_difference_in_changes_between_members_as_percent_of_their_mean_size": 7.9}}}, {"quantity": "heaped less flat, for the whole cluster (positive if flat is lower), in eV", "methods_and_checks": ["Slab DFT in our DFT code, on the lowest flat and heaped clusters that a search with learned potentials and DFT found. Each semilocal method relaxed those, and any hybrid's or VASP's values are single points. A positive binding is a gain. One that breaks or much stretches a bond of the slab counts as reacted, and is used only where no other was found, or where most clusters react. A cluster is heaped if an atom sits on top of others, or stands over 1.2 Å above one and clearly further from the slab, so an upright one counts. Any other is called flat, and can be tilted, puckered or even three-dimensional. Either may be a saddle. This method missed our own marks against measurements. In r²SCAN+rVV10, dimers' binding on metals had a median error of 47% (0.09 eV; always guessing the measured median gives 34%), too strong in 6 of 14, with the right sign in 10 of 11 changes over 0.1 eV. Lone atoms' binding, nearly all on metals, had a median error of 26% (0.53 eV; always guessing the measured median gives 15%), too strong in 21 of 26, with the right sign in 48 of 62 changes over 0.1 eV. Whether the flat cluster of six is the lower gave the observed wetting in 50 of 59 pairs, and wrongly said 'wets' in 9 and 'does not wet' in 0, while guessing that metals alone are wetted gets 50. No nitride, silica or passivated face was among these. The search can miss a form's lowest cluster, and the slab, its mesh or a sheet's cell can be too small. A search of twice the effort from another seed, on 25 random pairs whose surface mostly stays intact, ended over 0.1 eV lower for 8 of 129 structures and as much higher for 1 (by at most 1.2 eV, or 11% of that one's binding against free atoms). It found 6 forms that the first hadn't, and missed 3. With a denser mesh (and a metal one layer thicker) or a wider sheet, the binding per atom of 12 clusters of four against free atoms moved by at most 0.09 eV (2%). Heaped less flat moved by at most 0.11 eV (10% of its mean size), but for one case whose new search missed the lowest heap, by 2.0 eV."], "members": [{"member": "3 atoms", "r²SCAN+rVV10": 1.22, "RPBE": 0.99, "PBEsol": 1.19}, {"member": "4 atoms", "r²SCAN+rVV10": 0.51, "RPBE": 0.38, "PBEsol": 0.54}, {"member": "5 atoms", "r²SCAN+rVV10": 0.48, "RPBE": 0.35, "PBEsol": 0.44}, {"member": "6 atoms", "note": "Its own record lists doubts.", "r²SCAN+rVV10": 0.57, "RPBE": 0.44, "PBEsol": 0.44}], "agreement": {"margin": 0.05, "all methods": {"on_each_member's_sign": {"agree": 4, "disagree": 0}, "on_each_pair's_order": {"agree": 3, "disagree": 1, "too_close_to_tell": 2}}, "RPBE against r²SCAN+rVV10": {"on_each_member's_sign": {"agree": 4, "disagree": 0}, "on_each_pair's_order": {"agree": 5, "disagree": 0, "too_close_to_tell": 1}, "mean_difference": -0.155, "mean_absolute_difference_as_percent_of_the_mean_size": 22.3, "mean_absolute_difference_in_changes_between_members_as_percent_of_their_mean_size": 13.2}, "PBEsol against r²SCAN+rVV10": {"on_each_member's_sign": {"agree": 4, "disagree": 0}, "on_each_pair's_order": {"agree": 3, "disagree": 1, "too_close_to_tell": 2}, "mean_difference": -0.0425, "mean_absolute_difference_as_percent_of_the_mean_size": 8.3, "mean_absolute_difference_in_changes_between_members_as_percent_of_their_mean_size": 21.5}}}]}